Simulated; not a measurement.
{"formula": "CdAt", "space_group": "P-3m1", "property": "relaxed structure and formation energy", "method": {"name": "r²SCAN+rVV10", "program": "our DFT code", "known_error": "On layered crystals in our tests, it missed measured formation enthalpies by 0.08 eV per atom and volumes by 1.9% on average."}, "notes": ["The values with spin–orbit coupling rest on a further run, with no atom moved. All the others leave it out. In our tests on six compounds, our DFT code and VASP differed by 0.01 eV per atom on average in the coupling's effect on the formation energy.", "The hull is built from a list of measured and predicted phases of these elements, in the same method. Most of those were relaxed by a learned potential and then loosely by DFT, which in a few left the potential's cell as it was.", "Nearly all the compounds of At from which the hull is built are copies of like elements' compounds, so a missing competing phase is likelier than usual.", "Spin–orbit coupling, left out unless a result names it, is strong in At. In our r²SCAN tests it raised four astatides' formation energies by 0.2 eV per At atom, lowered KAtF₄'s by as much, and narrowed the astatides' gaps by up to 0.9 eV.", "Astatine has no stable isotope, so this crystal is radioactive.", "Its two gaps alone don't show whether spin–orbit coupling has inverted the bands.", "The gap in r²SCAN+rVV10 is typically 20 to 30% too narrow, by our tests.", "With spin–orbit coupling a gap in r²SCAN+rVV10 is usually too narrow, unless the bands are inverted, so it needn't be nearer the real one than the gap without."], "structure": {"cell": {"a": 4.373, "c": 9.568}, "sites": [["Cd", "2c", 0, 0, 0.139], ["At", "2d", "1/3", "2/3", 0.3176]], "relaxed_in": "r²SCAN+rVV10", "before_relaxation": {"source": "a guess, made by putting other elements into another crystal's structure, with its cell estimated from like compounds, by learned potentials and a fit to DFT's volumes", "space_group": "C2/m", "cell": {"a": 7.61, "b": 4.403, "c": 9.964, "beta": 93.33}, "sites": [["Cd", "4i", 0.0029, 0, 0.1339], ["At", "4i", 0.3167, 0, 0.6905]]}}, "values": {"formation_energy_eV_per_atom": -0.334, "energy_above_hull_meV_per_atom": 56, "band_gap_eV": 1.22, "gap_is_direct": true, "least_direct_gap_eV": 1.22, "density_g_per_cm3": 6.76, "volume_Å3_per_atom": 39.62, "magnetic_order": "none", "formation_energy_with_spin_orbit_eV_per_atom": -0.254, "band_gap_with_spin_orbit_eV": 0.73, "least_direct_gap_with_spin_orbit_eV": 0.73, "dimensions_of_bonding": 2, "is_polar": false, "nearest_neighbours_Å": {"Cd–Cd": 2.66, "Cd–At": 3.05}, "neighbours": {"Cd": "1 Cd at 2.66 Å and 3 At at 3.05 Å [CdAt₃, with angles of 92°]", "At": "3 Cd at 3.05 Å"}, "lowest_mixture_of_other_formulas": [{"formula": "CdAt2", "space_group": "R-3m", "share_of_atoms": 0.75, "formation_energy_eV_per_atom": -0.52, "structure_is_by_analogy": true}, {"formula": "Cd", "share_of_atoms": 0.25}], "energy_above_that_mixture_meV_per_atom": 56}, "notes_on_the_results": {"notes": ["DFT reaches this structure both by itself and after a learned potential has taken the relaxation's first steps. No distortion of lower symmetry was looked for, except any that an order of spins or orbitals brings, so the crystal may be unstable against one.", "The crystal's relaxation began in space group C2/m with 4 atoms in the primitive cell, and ended within 0.03 Å of the higher symmetry of space group P-3m1.", "The strongest bonds, judged by their lengths, form layers, and the shortest contact between those is At–At at 4.31 Å.", "The formation energy is relative to hcp Cd and solid At₂ (a calculated form, as the solid has never been made).", "Another structure of this formula, one built by analogy with a form of HgBr, in space group I4/mmm, lies 20 meV per atom above the crystal.", "No moments survive from a start with parallel spins.", "The band gap is direct, at A."]}, "run_times": {"relaxation_and_ground_state": ["The learned potential PET-MAD, first guess at the structure, which DFT may not use (4 atoms): 12 s on 4 vCPUs (Intel Xeon).", "Our DFT code, r²SCAN+rVV10 single point, 3 runs (4 atoms): from 9 s (42 k-points) to 32 s (60 k-points, spin-polarised) on 4 vCPUs (Intel Xeon), summing to 69 s.", "Our DFT code, r²SCAN+rVV10 relaxation, unconverged (4 atoms, 50 k-points, 30 steps): 5.0 min on 4 vCPUs (Intel Xeon).", "Our DFT code, r²SCAN+rVV10 relaxation, 3 runs (4 atoms): from 31 s (72 k-points, 3 steps) to 98 s (42 k-points, 9 steps) on 4 vCPUs (Intel Xeon), summing to 3.6 min.", "Our DFT code, r²SCAN+rVV10 relaxation (4 atoms, 243 k-points, 18 steps): 91 s on 16 vCPUs (Intel Xeon).", "Our DFT code, r²SCAN+rVV10 single point with band energies, 2 runs (4 atoms, 72 k-points): 11 s (bands at 21 k-points) and 20 s (bands at 129 k-points) on 4 vCPUs (Intel Xeon).", "Our DFT code, r²SCAN+rVV10+SOC single point with band energies (4 atoms, 42 k-points, bands at 9 k-points): 35 s on 4 vCPUs (Intel Xeon).", "Our DFT code, r²SCAN+rVV10+SOC single point with band energies (4 atoms, 42 k-points, with a search for the band edges over many further k-points): 50 s on 16 vCPUs (Intel Xeon).", "Together these used 82 vCPU-minutes."]}}